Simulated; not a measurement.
{"subject": "Diffusion of S in place of Cu, with one Cu vacancy, along the Σ5 (310)[001] symmetric tilt boundary of CuAl2 (θ phase)", "series": ["Vacancies, alone or with a guest, diffusing along the Σ5 (310)[001] symmetric tilt boundary of CuAl2 (θ phase), in which the moving element changes", "Diffusion of S in place of Cu, with one Cu vacancy, along grain boundaries of CuAl2 (θ phase), in which the boundary changes"], "method": "Plane-wave PAW r²SCAN, at a cutoff of 450 eV, with no spin–orbit coupling, zero-point energy, tunnelling or entropy. The periodic cell has 168 sites and one defect, 9.6 Å from its images. Its size is fixed, as are the atoms at its second boundary, 13.4 Å away. The perfect crystal's cell has 96 sites, and meshes that are about as dense. A learned potential proposed the defect's forms and the hops between them, some of several atoms at once, within about 4.5 Å of the boundary. An optimiser of ours then relaxed on r²SCAN's forces the forms that might be lowest, and the forms and saddles of the lowest routes, aiming at 0.03 eV/Å, on 4 k-points and with a Gaussian smearing of 0.25 eV. Those runs had no spin. It passed by those of the host's hops that the potential, corrected by the case's DFT results, put about 0.3 eV or more under their route's top. For some lesser hop it found only a path that stays under the route's top, and no saddle. Hops in which atoms pass from site to site in a ring round the cell, or that take an antisite about half its width from the rest of the defect, were left out. Each relaxed hop was traced from end to end, in steps that move no atom by more than about 1 Å, so a short one may have no points but its ends and its top. No frequencies were calculated. Each energy is a single point on 23 k-points, with a search for lower electronic states, extrapolated from a smearing of 0.15 eV. There the program solves a few k-points and interpolates to the rest, and the search's trials take a coarser mesh. The other methods are such single points on r²SCAN's deciding structures, on 23 k-points, scaled to their own volume of CuAl2: PBEsol (360 eV, lengths × 1.0011) and RPBE (360 eV, lengths × 1.0199). Lengths, charges and moments are r²SCAN's. A route is a chain of hops that carries S on without end, at least partly along the named direction, and its migration barrier is its highest point over that defect's lowest form. A guest and its vacancy or extra atom travel together, within about half the cell's width, so routes on which they part are left out. Of the host's atoms only Cu was sent from site to site, so forms and routes with antisites weren't sought, though any that turned up count. They could raise or lower the barrier. Each migration barrier counts from the lowest state in its own cell, so where the boundary binds the mover it can have a higher one than the crystal and still carry more.", "known_errors": "In random cases without a gap, a second search, twice as hard and on another potential, changed the easiest direction's value by 0.03 eV on average (2% of the mean value), and by over 0.1 eV in 4 of 32, and the other direction's by 0.02 eV on average (1% of the mean value), and by over 0.1 eV in 3 of 32. In tests, mostly of metals' grain boundaries, a new search in a cell of about twice the area changed the easiest direction's value by 0.15 eV on average (8% of the mean value), and by over 0.1 eV in 7 of 12, and the other direction's by 0.13 eV on average (6% of the mean value), and by over 0.1 eV in 3 of 11. One ordered boundary or interface at 0 K isn't a real one, which is more disordered and has many routes. ", "lab_check": "Too few measurements could be compared to pass or fail our migration barriers in conducting compounds. The mean error of r²SCAN was 1.56 eV for 3 loosely measured activation energies of guests in films of TiN (205% of their size, with all of ours too high). Such measurements disagree widely, and a film may have open gaps between its grains.", "clean_boundary": {"method": "r²SCAN", "crystal": "θ phase", "sigma": 5, "disorientation_deg": 36.87, "energy_J_m2": 0.273, "excess_volume_A": 0.07, "work_of_separation_J_m2": 2.49, "roomiest_hole_radius_A": 1.96, "roomiest_hole_radius_in_the_bulk_A": 1.85, "repeat_in_coincidence_cells": 1, "found_by": "A search of 829 trials on interatomic potentials, ranked by the learned PET-MAD, varied the grains' slide, the boundary's number of atoms and its repeat, at the crystal's composition. r²SCAN relaxed the lowest candidates, and this is the lowest of those that ended soundly, or the simplest that ties with it."}, "doubts": ["At the boundary a lone Cu vacancy's lowest route passes through antisites in r²SCAN. Those weren't sought systematically beside the guest, so the guest's barrier may be too high, and its values don't compare with that vacancy's.", "Some of these results are doubtful; see the notes after them."], "in_the_perfect_crystal": [{"defect": "S in place of Cu, with one Cu vacancy", "searched": {"PET-MAD": {"starts": 111, "forms": 53, "paths": 242}, "r²SCAN": {"forms": 5, "paths": 3, "further_tops_looked_at": 10}}, "forms": [{"form": "A", "S": {"neighbours_A": {"Al": [2.31, 2.43, 2.44, 2.64, 2.89], "Cu": [2.63]}, "next_atom_beyond_those_A": 3.27, "Voronoi_volume_A3": 17.0, "from_the_nearest_Cu_site_A": 2.37}, "antisites": ["Al on Cu, 2.4 Å from the empty site"], "atoms_between_sites": ["S"], "element_of_the_empty_site": "Cu", "emptiest_Cu_site_before_it_was_emptied": {"neighbours_A": {"Cu": [2.4, 2.4], "Al": [2.56, 2.56, 2.56, 2.56, 2.56, 2.56, 2.56, 2.56]}, "next_atom_beyond_those_A": 4.24, "Voronoi_volume_A3": 12.1}, "nearest_atom_to_that_site_now_A": 2.1, "S_to_that_A": 2.37, "host_atoms_well_off_their_sites": 1, "over_the_lowest_form_eV": {"r²SCAN": 0.0}}, {"form": "B", "S": {"neighbours_A": {"Al": [2.29, 2.41, 2.44, 2.52]}, "next_atom_beyond_those_A": 2.85, "Voronoi_volume_A3": 17.4, "from_the_nearest_Cu_site_A": 2.37}, "antisites": ["Al on Cu, 4.2 Å from the empty site"], "atoms_between_sites": ["S"], "element_of_the_empty_site": "Cu", "emptiest_Cu_site_before_it_was_emptied": {"neighbours_A": {"Cu": [2.4, 2.4], "Al": [2.56, 2.56, 2.56, 2.56, 2.56, 2.56, 2.56, 2.56]}, "next_atom_beyond_those_A": 4.24, "Voronoi_volume_A3": 12.1}, "nearest_atom_to_that_site_now_A": 0.21, "S_to_that_A": 2.71, "host_atoms_well_off_their_sites": 1, "over_the_lowest_form_eV": {"r²SCAN": 0.04}}, {"form": "C", "S": {"neighbours_A": {"Al": [2.4, 2.4, 2.4, 2.44], "Cu": [2.51]}, "next_atom_beyond_those_A": 2.91, "Voronoi_volume_A3": 16.3, "from_the_nearest_Cu_site_A": 2.53}, "antisites": ["Al on Cu, 2.4 Å from the empty site"], "atoms_between_sites": ["S"], "element_of_the_empty_site": "Cu", "emptiest_Cu_site_before_it_was_emptied": {"neighbours_A": {"Cu": [2.4, 2.4], "Al": [2.56, 2.56, 2.56, 2.56, 2.56, 2.56, 2.56, 2.56]}, "next_atom_beyond_those_A": 4.24, "Voronoi_volume_A3": 12.1}, "nearest_atom_to_that_site_now_A": 2.11, "S_to_that_A": 3.31, "host_atoms_well_off_their_sites": 1, "over_the_lowest_form_eV": {"r²SCAN": 0.4}}, {"form": "D", "S": {"neighbours_A": {"Al": [2.35, 2.38, 2.42, 2.76], "Cu": [2.51, 2.57]}, "next_atom_beyond_those_A": 3.22, "Voronoi_volume_A3": 16.3, "from_the_nearest_Cu_site_A": 2.51}, "antisites": ["Al on Cu, 4.8 Å from the empty site"], "atoms_between_sites": ["S"], "element_of_the_empty_site": "Cu", "emptiest_Cu_site_before_it_was_emptied": {"neighbours_A": {"Cu": [2.4, 2.4], "Al": [2.56, 2.56, 2.56, 2.56, 2.56, 2.56, 2.56, 2.56]}, "next_atom_beyond_those_A": 4.24, "Voronoi_volume_A3": 12.1}, "nearest_atom_to_that_site_now_A": 0.12, "S_to_that_A": 3.33, "host_atoms_well_off_their_sites": 1, "over_the_lowest_form_eV": {"r²SCAN": 0.73}}], "main_hops": [{"hop": 1, "between_forms": ["C", "A"], "atoms_that_move_A": [["S", 1.89]], "S_at_the_top": {"neighbours_A": {"Al": [2.37, 2.43], "Cu": [2.38]}, "next_atom_beyond_those_A": 2.74, "Voronoi_volume_A3": 16.3}, "top_over_its_two_ends_eV": {"r²SCAN": [0.13, 0.53]}, "top_over_the_lowest_form_eV": {"r²SCAN": 0.53}}, {"hop": 2, "between_forms": ["D", "one that isn't listed"], "atoms_that_move_A": [["Al", 2.01], ["S", 0.82]], "S_at_the_top": {"neighbours_A": {"Al": [2.29, 2.35, 2.36, 2.41], "Cu": [2.63]}, "next_atom_beyond_those_A": 2.97, "Voronoi_volume_A3": 14.8}, "top_over_the_lowest_form_eV": {"r²SCAN": 1.3}}, {"hop": 3, "between_forms": ["D", "A"], "atoms_that_move_A": [["Cu", 2.38]], "Cu_at_the_top": {"neighbours_A": {"Al": [2.35, 2.43, 2.45, 2.45]}, "next_atom_beyond_those_A": 2.87, "Voronoi_volume_A3": 15.7}, "top_over_its_two_ends_eV": {"r²SCAN": [0.58, 1.31]}, "top_over_the_lowest_form_eV": {"r²SCAN": 1.31}}], "lowest_route_in_any_direction": {"hops_in_a_repeat": 12, "repeat_A": 4.8, "highest_hop": 3, "migration_barrier_eV": {"r²SCAN": 1.31, "PBEsol": 1.19, "RPBE": 1.06}}}], "at_the_boundary": [{"defect": "S in place of Cu, with one Cu vacancy", "searched": {"PET-MAD": {"starts": 488, "forms": 316, "paths": 578}, "r²SCAN": {"forms": 54, "paths": 38, "further_tops_looked_at": 23}}, "forms": [{"form": "A", "S": {"height_A": 0.02, "neighbours_A": {"Al": [2.37, 2.4, 2.47, 2.57, 2.68, 2.92]}, "next_atom_beyond_those_A": 3.23, "Voronoi_volume_A3": 16.2, "from_the_nearest_Cu_site_A": 3.28}, "antisites": ["Al on Cu, 2.4 Å from the empty site"], "atoms_between_sites": ["Al", "S"], "element_of_the_empty_site": "Al", "emptiest_Cu_site_before_it_was_emptied": {"height_A": 1.99, "neighbours_A": {"Cu": [2.35, 2.45], "Al": [2.38, 2.52, 2.53, 2.54, 2.54, 2.56, 2.67, 2.83]}, "next_atom_beyond_those_A": 3.97, "Voronoi_volume_A3": 12.3}, "nearest_atom_to_that_site_now_A": 0.56, "S_to_that_A": 4.7, "host_atoms_well_off_their_sites": 2, "over_the_lowest_form_eV": {"r²SCAN": 0.0}}, {"form": "B", "S": {"height_A": 2.44, "neighbours_A": {"Al": [2.25, 2.31, 2.37], "Cu": [2.44]}, "next_atom_beyond_those_A": 3.02, "Voronoi_volume_A3": 17.0, "from_the_nearest_Cu_site_A": 2.5}, "antisites": ["Al on Cu, 4.2 Å from the empty site"], "atoms_between_sites": ["S"], "element_of_the_empty_site": "Cu", "emptiest_Cu_site_before_it_was_emptied": {"height_A": 3.79, "neighbours_A": {"Cu": [2.39, 2.41], "Al": [2.52, 2.55, 2.56, 2.56, 2.56, 2.57, 2.57, 2.58]}, "next_atom_beyond_those_A": 3.99, "Voronoi_volume_A3": 12.2}, "nearest_atom_to_that_site_now_A": 0.16, "S_to_that_A": 3.62, "host_atoms_well_off_their_sites": 1, "over_the_lowest_form_eV": {"r²SCAN": 0.86}}, {"form": "C", "S": {"height_A": 2.16, "neighbours_A": {"Al": [2.25, 2.34, 2.36]}, "next_atom_beyond_those_A": 2.63, "Voronoi_volume_A3": 16.8, "from_the_nearest_Cu_site_A": 1.01}, "emptiest_Cu_site_before_it_was_emptied": {"height_A": 1.99, "neighbours_A": {"Cu": [2.35, 2.45], "Al": [2.38, 2.52, 2.53, 2.54, 2.54, 2.56, 2.67, 2.83]}, "next_atom_beyond_those_A": 3.97, "Voronoi_volume_A3": 12.3}, "nearest_atom_to_that_site_now_A": 1.7, "S_to_that_A": 1.7, "over_the_lowest_form_eV": {"r²SCAN": 0.89}}, {"form": "D", "S": {"height_A": 1.3, "neighbours_A": {"Cu": [2.26], "Al": [2.31, 2.37, 2.38, 2.6]}, "next_atom_beyond_those_A": 3.21, "Voronoi_volume_A3": 15.4, "from_the_nearest_Cu_site_A": 1.07, "Bader_charge_e": -1.7}, "emptiest_Cu_site_before_it_was_emptied": {"height_A": 1.99, "neighbours_A": {"Cu": [2.35, 2.45], "Al": [2.38, 2.52, 2.53, 2.54, 2.54, 2.56, 2.67, 2.83]}, "next_atom_beyond_those_A": 3.97, "Voronoi_volume_A3": 12.3}, "nearest_atom_to_that_site_now_A": 1.99, "S_to_that_A": 4.56, "over_the_lowest_form_eV": {"r²SCAN": 0.9}}, {"form": "E", "S": {"height_A": 1.69, "neighbours_A": {"Al": [2.26, 2.37, 2.47, 2.68, 2.76, 3.0]}, "next_atom_beyond_those_A": 3.43, "Voronoi_volume_A3": 17.1, "from_the_nearest_Cu_site_A": 0.73, "Bader_charge_e": -1.81}, "emptiest_Cu_site_before_it_was_emptied": {"height_A": 1.99, "neighbours_A": {"Cu": [2.35, 2.45], "Al": [2.38, 2.52, 2.53, 2.54, 2.54, 2.56, 2.67, 2.83]}, "next_atom_beyond_those_A": 3.97, "Voronoi_volume_A3": 12.3}, "nearest_atom_to_that_site_now_A": 1.86, "S_to_that_A": 2.73, "host_atoms_well_off_their_sites": 1, "over_the_lowest_form_eV": {"r²SCAN": 1.07}}, {"form": "F", "S": {"height_A": 1.73, "neighbours_A": {"Al": [2.3, 2.3, 2.38, 2.43], "Cu": [2.65]}, "next_atom_beyond_those_A": 3.18, "Voronoi_volume_A3": 16.3, "from_the_nearest_Cu_site_A": 2.06, "Bader_charge_e": -1.8}, "emptiest_Cu_site_before_it_was_emptied": {"height_A": 0.0, "neighbours_A": {"Cu": [2.39, 2.41], "Al": [2.53, 2.53, 2.54, 2.57, 2.57, 2.6, 2.6, 2.63]}, "next_atom_beyond_those_A": 4.19, "Voronoi_volume_A3": 12.3}, "nearest_atom_to_that_site_now_A": 2.28, "S_to_that_A": 2.53, "over_the_lowest_form_eV": {"r²SCAN": 1.21}}, {"form": "G", "S": {"height_A": 1.51, "neighbours_A": {"Al": [2.32, 2.38, 2.44, 2.44], "Cu": [2.56]}, "next_atom_beyond_those_A": 3.33, "Voronoi_volume_A3": 16.6, "from_the_nearest_Cu_site_A": 0.99, "Bader_charge_e": -1.74}, "emptiest_Cu_site_before_it_was_emptied": {"height_A": 1.99, "neighbours_A": {"Cu": [2.35, 2.45], "Al": [2.38, 2.52, 2.53, 2.54, 2.54, 2.56, 2.67, 2.83]}, "next_atom_beyond_those_A": 3.97, "Voronoi_volume_A3": 12.3}, "nearest_atom_to_that_site_now_A": 1.92, "S_to_that_A": 4.26, "host_atoms_well_off_their_sites": 1, "over_the_lowest_form_eV": {"r²SCAN": 1.25}}, {"form": "H", "S": {"height_A": 1.18, "neighbours_A": {"Al": [2.26, 2.35, 2.39, 2.66], "Cu": [2.3]}, "next_atom_beyond_those_A": 3.27, "Voronoi_volume_A3": 15.9, "from_the_nearest_Cu_site_A": 1.29}, "emptiest_Cu_site_before_it_was_emptied": {"height_A": 3.79, "neighbours_A": {"Cu": [2.39, 2.41], "Al": [2.52, 2.55, 2.56, 2.56, 2.56, 2.57, 2.57, 2.58]}, "next_atom_beyond_those_A": 3.99, "Voronoi_volume_A3": 12.2}, "nearest_atom_to_that_site_now_A": 2.32, "S_to_that_A": 5.44, "host_atoms_well_off_their_sites": 3, "over_the_lowest_form_eV": {"r²SCAN": 1.81}}, {"form": "I", "S": {"height_A": 2.43, "neighbours_A": {"Cu": [2.19, 2.63], "Al": [2.31, 2.32, 2.51]}, "next_atom_beyond_those_A": 2.99, "Voronoi_volume_A3": 16.1, "from_the_nearest_Cu_site_A": 2.43}, "antisites": ["Al on Cu, 4.2 Å from the empty site", "Al on Cu, 4.9 Å from the empty site"], "atoms_between_sites": ["Al", "Cu", "S"], "element_of_the_empty_site": "Cu", "emptiest_Cu_site_before_it_was_emptied": {"height_A": 0.0, "neighbours_A": {"Cu": [2.39, 2.41], "Al": [2.53, 2.53, 2.54, 2.57, 2.57, 2.6, 2.6, 2.63]}, "next_atom_beyond_those_A": 4.19, "Voronoi_volume_A3": 12.3}, "nearest_atom_to_that_site_now_A": 2.26, "S_to_that_A": 2.43, "host_atoms_well_off_their_sites": 3, "over_the_lowest_form_eV": {"r²SCAN": 2.13}}], "main_hops": [{"hop": 1, "between_forms": ["E", "C"], "atoms_that_move_A": [["Cu", 2.26], ["S", 1.4]], "S_at_the_top": {"height_A": 1.94, "neighbours_A": {"Al": [2.29, 2.38, 2.46, 2.64, 2.98, 2.99], "Cu": [2.44]}, "next_atom_beyond_those_A": 3.46, "Voronoi_volume_A3": 15.8, "Bader_charge_e": -1.8}, "top_over_its_two_ends_eV": {"r²SCAN": [0.34, 0.53]}, "top_over_the_lowest_form_eV": {"r²SCAN": 1.41}}, {"hop": 2, "between_forms": ["one that isn't listed", "C"], "atoms_that_move_A": [["Cu", 2.24]], "Cu_at_the_top": {"height_A": 1.63, "neighbours_A": {"Al": [2.38, 2.43, 2.47, 2.54], "S": [2.44]}, "next_atom_beyond_those_A": 2.87, "Voronoi_volume_A3": 15.3, "Bader_charge_e": -1.43}, "top_over_the_lowest_form_eV": {"r²SCAN": 1.44}}, {"hop": 3, "between_forms": ["D", "G"], "atoms_that_move_A": [["Cu", 2.57]], "Cu_at_the_top": {"height_A": 1.68, "neighbours_A": {"S": [2.27], "Al": [2.38, 2.38, 2.46, 2.49]}, "next_atom_beyond_those_A": 2.83, "Voronoi_volume_A3": 14.6}, "top_over_its_two_ends_eV": {"r²SCAN": [0.55, 0.2]}, "top_over_the_lowest_form_eV": {"r²SCAN": 1.45}}, {"hop": 4, "between_forms": ["one that isn't listed", "one that isn't listed"], "atoms_that_move_A": [["Cu", 2.91]], "Cu_at_the_top": {"height_A": 1.69, "neighbours_A": {"S": [2.27], "Al": [2.37, 2.39, 2.47, 2.47]}, "next_atom_beyond_those_A": 2.87, "Voronoi_volume_A3": 14.6}, "top_over_the_lowest_form_eV": {"r²SCAN": 1.46}}, {"hop": 5, "between_forms": ["F", "H"], "atoms_that_move_A": [["Cu", 2.47], ["Al", 1.56], ["S", 1.18], ["Al", 0.89]], "S_at_the_top": {"height_A": 1.62, "neighbours_A": {"Al": [2.31, 2.37, 2.42, 2.44], "Cu": [2.39]}, "next_atom_beyond_those_A": 3.12, "Voronoi_volume_A3": 15.7, "Bader_charge_e": -1.79}, "top_over_its_two_ends_eV": {"r²SCAN": [1.19, 0.6]}, "top_over_the_lowest_form_eV": {"r²SCAN": 2.41}}, {"hop": 6, "between_forms": ["one that isn't listed", "one that isn't listed"], "atoms_that_move_A": [["Cu", 2.2], ["Al", 1.59], ["Al", 1.12]], "Cu_at_the_top": {"height_A": 0.7, "neighbours_A": {"Cu": [2.31], "Al": [2.43, 2.44, 2.47, 2.52, 2.53]}, "next_atom_beyond_those_A": 3.08, "Voronoi_volume_A3": 15.0}, "top_over_the_lowest_form_eV": {"r²SCAN": 2.54}}, {"hop": 7, "between_forms": ["I", "B"], "atoms_that_move_A": [["Cu", 2.55], ["Al", 1.76]], "Cu_at_the_top": {"height_A": 0.92, "neighbours_A": {"S": [2.18], "Al": [2.21]}, "next_atom_beyond_those_A": 2.44, "Voronoi_volume_A3": 14.4}, "top_over_its_two_ends_eV": {"r²SCAN": [0.46, 1.74]}, "top_over_the_lowest_form_eV": {"r²SCAN": 2.59}}], "lowest_route_along_[001]": {"hops_in_a_repeat": 8, "repeat_A": {"[001]": 4.8, "[1-30]": 0.0}, "highest_hop": 4, "migration_barrier_eV": {"r²SCAN": 1.46, "PBEsol": 1.36, "RPBE": 1.25}}, "lowest_route_along_[1-30]": {"hops_in_a_repeat": 28, "repeat_A": {"[001]": 2.4, "[1-30]": 9.49}, "highest_hop": 7, "migration_barrier_eV": {"r²SCAN": 2.59, "PBEsol": 2.64, "RPBE": 2.3}}}], "result": {"in the perfect crystal": {"migration_barrier_eV": {"r²SCAN": 1.31, "PBEsol": 1.19, "RPBE": 1.06}}, "along [001]": {"migration_barrier_eV": {"r²SCAN": 1.46, "PBEsol": 1.36, "RPBE": 1.25}}, "along [1-30]": {"migration_barrier_eV": {"r²SCAN": 2.59, "PBEsol": 2.64, "RPBE": 2.3}}, "segregation_energy_eV_negative_if_bound": {"r²SCAN": -0.79, "PBEsol": -0.89, "RPBE": -0.79}, "easiest_top_over_the_lowest_state_in_the_perfect_crystal_eV": {"r²SCAN": 0.67, "PBEsol": 0.48, "RPBE": 0.45}, "easiest_direction_less_the_perfect_crystal_eV": {"r²SCAN": 0.15, "PBEsol": 0.17, "RPBE": 0.19}, "agreement": "The methods agree on the sign. In r²SCAN, PBEsol and RPBE the migration barrier is higher along the boundary. They span 0.04 eV, or 21% of the largest.", "with_the_segregation_energy_counted": {"about": "That difference plus the segregation energy is the change in the activation energy of the flux that this defect carries, while it's dilute and in equilibrium with the perfect crystal. A strongly bound one soon fills its sites, and then gains less. Another defect may carry more.", "easiest_direction_less_the_perfect_crystal_eV": {"r²SCAN": -0.64, "PBEsol": -0.72, "RPBE": -0.6}, "agreement": "The methods agree on the sign. In r²SCAN, PBEsol and RPBE that flux has a lower activation energy along the boundary. They span 0.12 eV, or 17% of the largest."}, "log10_rates": {"about": "The common logarithm of (kT/h) exp(−E/kT), per second, with that migration barrier as E. The prefactor is assumed, and entropies and correlation are left out, so it may be off by a few powers of ten. It's for a defect that is already there.", "at_100_C": {"easiest direction": {"r²SCAN": -6.8, "PBEsol": -5.5, "RPBE": -4.0, "spread": 2.8}, "perfect crystal": {"r²SCAN": -4.8, "PBEsol": -3.2, "RPBE": -1.4, "spread": 3.4}}, "at_400_C": {"easiest direction": {"r²SCAN": 2.2, "PBEsol": 3.0, "RPBE": 3.8, "spread": 1.6}, "perfect crystal": {"r²SCAN": 3.3, "PBEsol": 4.2, "RPBE": 5.2, "spread": 1.9}}}}, "structures": {"of": "S in place of Cu, with one Cu vacancy, at the boundary, relaxed in r²SCAN", "cell_A": [[9.5995, 0.0, 0.0], [-2.3999, 9.4891, 0.0], [0.0, 0.0, 26.7024]], "boundary_at_z_A": 13.35, "symbols": "Al Al Al Al Al Al Al Al Al Al Al Al Al Al Al Al Cu Cu Cu Cu Cu Cu Cu Cu Cu Cu Cu Cu Al Al Al Al Al Al Al Al Al Al Al Al Al Al Al Al Al Al Al Al Al Al Al Al Al Al Al Al Al Al Al Al Al Al Al Al Al Al Al Al Al Al Al Al Al Al Al Al Al Al Al Al Al Al Al Al Al Al Al Al Al Al Al Al Al Al Al Al Al Al Al Al Al Al Al Al Al Al Al Al Al Al Al Al Al Al Al Al Al Al Al Al Al Al Al Al Cu Cu Cu Cu Cu Cu Cu Cu Cu Cu Cu Cu Cu Cu Cu Cu Cu Cu Cu Cu Cu Cu Cu Cu Cu Cu Cu Cu Cu Cu Cu Cu Cu Cu Cu Cu Cu Cu Cu Cu Cu Cu S", "lowest_form_A": [[4.8, 6.38, 0.0], [4.8, 3.39, 0.0], [2.4, 5.23, 0.0], [2.4, 8.3, 0.0], [4.8, 8.8, 1.51], [2.4, 2.55, 1.64], [2.4, 2.55, 25.06], [4.8, 8.8, 25.19], [9.6, 6.38, 0.0], [9.6, 3.39, 0.0], [7.2, 5.23, 0.0], [7.2, 8.3, 0.0], [9.6, 8.8, 1.51], [7.2, 2.55, 1.64], [7.2, 2.55, 25.06], [9.6, 8.8, 25.19], [1.2, 1.06, 0.0], [3.6, 1.06, 0.0], [5.97, 4.74, 1.99], [3.63, 4.74, 1.99], [3.63, 4.74, 24.72], [5.97, 4.74, 24.72], [6.0, 1.06, 0.0], [8.4, 1.06, 0.0], [10.77, 4.74, 1.99], [8.43, 4.74, 1.99], [8.43, 4.74, 24.72], [10.77, 4.74, 24.72], [4.8, 0.73, 2.25], [2.39, 6.95, 2.27], [4.78, 3.12, 3.53], [4.79, 6.3, 3.62], [2.37, 1.31, 4.08], [2.38, 4.5, 4.22], [2.35, 6.94, 5.38], [4.77, 0.59, 5.48], [4.75, 5.07, 6.01], [4.76, 8.27, 6.05], [2.34, 1.2, 7.31], [2.35, 4.39, 7.39], [2.31, 8.87, 7.9], [4.73, 2.57, 7.98], [4.7, 5.0, 9.18], [4.72, 8.16, 9.26], [2.26, 3.21, 9.82], [2.31, 6.37, 9.82], [4.75, 2.55, 10.98], [2.38, 8.75, 11.09], [4.73, 6.93, 11.67], [2.37, 0.56, 11.78], [1.14, 4.3, 12.34], [2.53, 6.19, 13.53], [4.36, 3.86, 13.34], [4.93, 1.13, 13.34], [2.4, 0.56, 14.94], [4.9, 6.93, 15.02], [2.44, 8.77, 15.61], [4.89, 2.55, 15.68], [2.42, 6.37, 16.87], [2.43, 3.22, 16.93], [4.82, 8.18, 17.43], [4.86, 5.01, 17.55], [4.83, 2.57, 18.73], [2.42, 8.9, 18.81], [2.43, 4.4, 19.33], [2.43, 1.21, 19.4], [4.83, 8.29, 20.65], [4.83, 5.08, 20.68], [4.82, 0.6, 21.23], [2.42, 6.94, 21.33], [2.41, 4.5, 22.48], [2.42, 1.32, 22.62], [4.81, 6.31, 23.08], [4.81, 3.12, 23.18], [2.41, 6.95, 24.43], [4.8, 0.73, 24.46], [9.6, 0.73, 2.25], [7.19, 6.95, 2.28], [9.58, 3.12, 3.53], [9.59, 6.3, 3.63], [7.18, 1.31, 4.08], [7.18, 4.5, 4.22], [7.16, 6.93, 5.39], [9.57, 0.59, 5.47], [9.55, 5.07, 6.02], [9.55, 8.28, 6.07], [7.14, 1.18, 7.27], [7.15, 4.39, 7.39], [7.15, 8.86, 7.87], [9.54, 2.57, 8.0], [9.52, 5.0, 9.25], [9.53, 8.13, 9.3], [7.12, 3.2, 9.77], [7.14, 6.3, 9.9], [9.39, 2.44, 11.01], [7.18, 8.73, 11.1], [9.62, 6.87, 11.73], [7.19, 0.57, 11.75], [7.08, 3.04, 13.06], [7.1, 6.2, 13.15], [8.5, 4.62, 14.81], [9.48, 1.16, 13.35], [7.22, 0.68, 14.9], [9.68, 7.0, 15.03], [7.2, 8.74, 15.6], [9.66, 2.48, 15.68], [7.25, 6.31, 16.83], [7.26, 3.2, 16.92], [9.64, 8.18, 17.46], [9.63, 5.01, 17.5], [9.64, 2.57, 18.71], [7.24, 8.88, 18.82], [7.22, 4.4, 19.3], [7.23, 1.2, 19.41], [9.62, 8.29, 20.64], [9.62, 5.08, 20.69], [9.62, 0.6, 21.23], [7.21, 6.94, 21.31], [7.22, 4.51, 22.48], [7.22, 1.32, 22.61], [9.61, 6.3, 23.08], [9.61, 3.12, 23.17], [7.21, 6.95, 24.43], [9.6, 0.73, 24.45], [5.98, 8.56, 3.79], [3.58, 8.56, 3.79], [1.16, 2.84, 5.76], [3.56, 2.83, 5.74], [3.54, 6.65, 7.6], [5.93, 6.63, 7.64], [3.52, 0.92, 9.56], [1.14, 0.91, 9.57], [3.4, 4.82, 11.35], [5.99, 8.42, 13.34], [3.62, 8.41, 13.37], [1.24, 4.76, 15.24], [3.66, 4.81, 15.42], [1.24, 0.9, 17.15], [3.63, 0.95, 17.13], [6.02, 6.66, 19.07], [3.63, 6.67, 19.1], [3.62, 2.84, 20.96], [1.22, 2.83, 20.96], [3.62, 8.57, 22.91], [6.01, 8.57, 22.91], [10.78, 8.57, 3.8], [8.39, 8.56, 3.8], [5.96, 2.84, 5.75], [8.36, 2.83, 5.74], [8.33, 6.63, 7.64], [10.73, 6.63, 7.62], [8.32, 0.87, 9.48], [5.94, 0.92, 9.51], [8.4, 4.68, 11.53], [5.91, 4.71, 11.46], [10.82, 8.44, 13.33], [8.4, 8.41, 13.36], [6.11, 4.7, 15.14], [6.04, 0.93, 17.17], [8.42, 0.91, 17.18], [10.83, 6.66, 19.09], [8.43, 6.64, 19.08], [8.42, 2.84, 20.94], [6.03, 2.84, 20.96], [8.42, 8.57, 22.91], [10.81, 8.56, 22.91], [2.28, 2.34, 13.34]], "top_of_the_easiest_route_A": [[4.8, 6.38, 0.0], [4.8, 3.39, 0.0], [2.4, 5.23, 0.0], [2.4, 8.3, 0.0], [4.8, 8.8, 1.51], [2.4, 2.55, 1.64], [2.4, 2.55, 25.06], [4.8, 8.8, 25.19], [9.6, 6.38, 0.0], [9.6, 3.39, 0.0], [7.2, 5.23, 0.0], [7.2, 8.3, 0.0], [9.6, 8.8, 1.51], [7.2, 2.55, 1.64], [7.2, 2.55, 25.06], [9.6, 8.8, 25.19], [1.2, 1.06, 0.0], [3.6, 1.06, 0.0], [5.97, 4.74, 1.99], [3.63, 4.74, 1.99], [3.63, 4.74, 24.72], [5.97, 4.74, 24.72], [6.0, 1.06, 0.0], [8.4, 1.06, 0.0], [10.77, 4.74, 1.99], [8.43, 4.74, 1.99], [8.43, 4.74, 24.72], [10.77, 4.74, 24.72], [4.8, 0.72, 2.25], [2.39, 6.94, 2.27], [4.79, 3.11, 3.52], [4.79, 6.28, 3.62], [2.38, 1.29, 4.06], [2.39, 4.47, 4.21], [2.35, 6.9, 5.38], [4.77, 0.56, 5.45], [4.75, 5.05, 6.0], [4.75, 8.24, 6.04], [2.36, 1.14, 7.26], [2.36, 4.41, 7.3], [2.34, 8.82, 7.84], [4.76, 2.56, 7.99], [4.6, 4.94, 9.38], [4.72, 8.11, 9.3], [2.34, 3.01, 9.5], [2.32, 6.46, 9.82], [4.84, 2.5, 10.99], [2.4, 8.84, 11.14], [4.88, 6.97, 11.77], [2.44, 0.99, 11.81], [2.56, 3.05, 13.98], [2.49, 6.48, 13.92], [4.85, 4.59, 13.07], [4.88, 1.3, 13.38], [2.42, 0.61, 14.98], [4.94, 7.03, 15.01], [2.44, 8.84, 15.62], [4.85, 2.63, 15.65], [2.43, 6.43, 16.88], [2.43, 3.24, 16.97], [4.83, 8.25, 17.46], [4.85, 5.04, 17.56], [4.83, 2.61, 18.74], [2.43, 8.93, 18.83], [2.42, 4.45, 19.36], [2.43, 1.22, 19.43], [4.82, 8.32, 20.65], [4.83, 5.11, 20.7], [4.81, 0.62, 21.25], [2.42, 6.96, 21.33], [2.41, 4.52, 22.49], [2.42, 1.32, 22.62], [4.81, 6.31, 23.09], [4.81, 3.13, 23.18], [2.41, 6.95, 24.43], [4.8, 0.74, 24.46], [9.59, 0.72, 2.25], [7.19, 6.94, 2.27], [9.58, 3.11, 3.52], [9.59, 6.29, 3.63], [7.18, 1.29, 4.06], [7.18, 4.47, 4.21], [7.14, 6.9, 5.38], [9.58, 0.56, 5.46], [9.54, 5.04, 6.0], [9.54, 8.21, 6.05], [7.16, 1.16, 7.28], [7.15, 4.38, 7.33], [7.11, 8.81, 7.88], [9.55, 2.51, 7.97], [9.4, 4.95, 9.2], [9.53, 8.08, 9.28], [7.1, 3.16, 9.68], [7.01, 6.25, 9.86], [9.52, 2.59, 10.93], [7.15, 8.75, 11.09], [9.23, 6.89, 11.64], [7.21, 0.77, 11.82], [7.13, 3.17, 13.48], [7.22, 6.18, 13.41], [9.71, 4.11, 13.19], [9.65, 1.28, 13.3], [7.24, 0.76, 14.89], [9.58, 7.04, 15.02], [7.22, 8.82, 15.61], [9.65, 2.58, 15.62], [7.24, 6.41, 16.85], [7.24, 3.26, 16.94], [9.62, 8.23, 17.45], [9.62, 5.04, 17.55], [9.63, 2.61, 18.74], [7.22, 8.92, 18.82], [7.22, 4.44, 19.35], [7.22, 1.24, 19.41], [9.62, 8.31, 20.66], [9.62, 5.1, 20.7], [9.62, 0.62, 21.24], [7.21, 6.96, 21.32], [7.21, 4.52, 22.49], [7.22, 1.32, 22.62], [9.61, 6.32, 23.09], [9.61, 3.13, 23.18], [7.2, 6.95, 24.43], [9.6, 0.74, 24.46], [5.98, 8.55, 3.79], [3.59, 8.54, 3.78], [1.17, 2.8, 5.73], [3.57, 2.79, 5.72], [3.52, 6.61, 7.62], [5.9, 6.59, 7.63], [3.56, 0.8, 9.49], [1.15, 0.82, 9.52], [2.97, 3.81, 11.66], [6.05, 8.55, 13.36], [3.65, 8.56, 13.36], [1.24, 4.8, 15.32], [3.66, 4.84, 15.35], [1.23, 0.97, 17.19], [3.63, 0.98, 17.19], [6.02, 6.69, 19.09], [3.62, 6.69, 19.09], [3.62, 2.86, 20.97], [1.22, 2.86, 20.97], [3.62, 8.58, 22.91], [6.01, 8.58, 22.91], [10.78, 8.54, 3.79], [8.38, 8.54, 3.79], [5.97, 2.8, 5.74], [8.37, 2.79, 5.73], [8.3, 6.61, 7.61], [10.7, 6.57, 7.64], [8.35, 0.87, 9.53], [5.96, 0.87, 9.51], [8.01, 4.63, 11.46], [10.81, 8.61, 13.36], [8.44, 8.54, 13.31], [6.07, 4.79, 15.27], [8.44, 4.79, 15.27], [6.03, 1.0, 17.16], [8.42, 0.99, 17.15], [10.82, 6.69, 19.09], [8.43, 6.68, 19.09], [8.42, 2.86, 20.96], [6.02, 2.86, 20.97], [8.41, 8.58, 22.92], [10.81, 8.57, 22.92], [1.63, 5.61, 11.96]]}, "notes_on_the_results": {"doubts": ["For S in place of Cu, with one Cu vacancy, at the boundary: its lowest form has an atom on another element's site, and might come apart. Such forms weren't sought systematically, so other cells may have one that was missed. In r²SCAN, at the relaxations' settings, it lies 0.21 eV under the lowest relaxed form with none, from which its barriers would be that much lower. The relaxed hops of its routes don't pass that form, so its barriers assume equilibrium between the forms, and leaving it may take more.", "For S in place of Cu, with one Cu vacancy, at the boundary: its route along [1-30] passes a form with an atom on another element's site, and such routes weren't sought systematically.", "For S in place of Cu, with one Cu vacancy, in the perfect crystal: its lowest form has an atom on another element's site, and might come apart. Such forms weren't sought systematically, so other cells may have one that was missed. In r²SCAN, at the relaxations' settings, it lies 1.17 eV under the lowest relaxed form with none, from which its barriers would be that much lower.", "For S in place of Cu, with one Cu vacancy, in the perfect crystal: its route in any direction passes a form with an atom on another element's site, and such routes weren't sought systematically."]}, "run_times": ["search for forms and paths on the learned potential PET-MAD, 3 runs (167 atoms): 43 to 11,083 s each on 16 vCPUs (AMD EPYC, AMD EPYC 9755).", "r²SCAN relaxations of forms, paths and saddles in the DFT code, 81 runs (95 to 167 atoms): 86 to 6,496 s each on 8 vCPUs (AMD EPYC, Intel Xeon).", "search for forms and paths on the learned potential PET-MAD, 20 runs (95 to 167 atoms): 2 to 2,787 s each on 8 vCPUs (AMD EPYC, AMD EPYC 9755, Intel Xeon).", "r²SCAN relaxations of forms, paths and saddles in the DFT code, 38 runs (167 atoms): 9 to 50 s each on one H100.", "force constants on the learned potential PET-MAD, from which DFT's optimiser starts, 28 runs (167 atoms): 42 to 83 s each on 8 vCPUs (AMD EPYC 9755).", "r²SCAN single point, with a search for lower electronic states, in the DFT code, 17 runs (167 to 168 atoms): 29 to 37 s each on one H100.", "PBEsol stresses of the perfect crystal, for its lattice, in the DFT code (6 atoms): 51 s on 16 vCPUs (AMD EPYC).", "PBEsol single point, with a search for lower electronic states, in the DFT code, 6 runs (167 to 168 atoms): 17 to 28 s each on one H100.", "RPBE stresses of the perfect crystal, for its lattice, in the DFT code (6 atoms): 49 s on 16 vCPUs (AMD EPYC).", "RPBE single point, with a search for lower electronic states, in the DFT code, 6 runs (167 to 168 atoms): 19 to 56 s each on one H100.", "r²SCAN single point, with a search for lower electronic states, in the DFT code, 8 runs (95 to 96 atoms): 247 to 439 s each on 8 vCPUs (AMD EPYC, AMD EPYC 9755, Intel Xeon).", "PBEsol single point, with a search for lower electronic states, in the DFT code, 5 runs (95 to 96 atoms): 116 to 166 s each on 8 vCPUs (AMD EPYC, AMD EPYC 9755).", "RPBE single point, with a search for lower electronic states, in the DFT code, 5 runs (95 to 96 atoms): 129 to 522 s each on 8 vCPUs (AMD EPYC, AMD EPYC 9755, Intel Xeon)."]}